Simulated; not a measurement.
{"step": "Si–H → H in one of that atom's back bonds", "site": "a dangling bond on Si, backed by three Si (a centre of the Pb family)", "place": "0.9 Å into the Si₀.₇₅Ge₀.₂₅ from interface 1, strained Si₀.₇₅Ge₀.₂₅(110) under SiO₂", "stack": "SiO₂ on strained Si₀.₇₅Ge₀.₂₅(110)", "series": ["the step X–H → H in one of that atom's back bonds (X is the site's own atom), at the dangling bonds in a stack of SiO₂ on strained Si₀.₇₅Ge₀.₂₅(110)"], "model": "The clean cell has 231 atoms and is 10.9 × 11.5 Å in the plane. It repeats 19 Å of Si₀.₇₅Ge₀.₂₅ and 12 Å of amorphous SiO₂, with no vacuum. In the plane the Si₀.₇₅Ge₀.₂₅ has r²SCAN's lattice constant of Si (a = 5.444 Å). The alloy has its share of Ge in each plane, at random, but its atoms that bond to the film's anions are all Si, and so are those that bear H. Its band edges are those of a 16-atom cell, which in r²SCAN lay within 0.06 eV (about 10% of the gap) of the mean of six random 64-atom ones. The film is one small, fully bonded network of about 2.3 g/cm³, which stands in for the glass. The channel's atoms with one, two and three bonds to O number 10, 1 and 0 at interface 1, and 10, 0 and 0 at interface 2. The cell has the bonds of a model of SiO₂ on Si(110). That is one of 48 networks that were annealed by switching bonds under a model of springs, with six H atoms on chosen sorts of site. The learned potential PET-MAD relaxed the lowest, and r²SCAN chose among eight for a low energy, a clean gap, a small field in the channel and a usual density. The cell was aged until 47 anneals and pushes with PET-MAD proposed nothing that r²SCAN put 0.01 eV lower. r²SCAN then relaxed its atoms and its period. A real interface has many local structures, and this is only one.", "method": "Plane-wave PAW DFT, with waves that fade out about a cutoff of 510 eV and end at 561, the one k-point (¼, ¼, ¼) and 0.01 eV of Gaussian smearing. A model of springs sketched routes for this step, with its possible partners and the sides from which they meet. PET-MAD and another learned potential followed those, and proposed 5 routes. The meta-GGA r²SCAN took a single point at each one's top, and relaxed the ends of each, with all atoms free in a fixed lattice.", "no_result": "No barrier could be calculated, as no route that was tried had both two stable ends and a converged band.", "each_route_in_r²SCAN": ["Its end relaxed to the start's bonds, or most of the way.", "Its end relaxed to the start's bonds, or most of the way.", "Its end relaxed to the start's bonds, or most of the way.", "Its end relaxed to the start's bonds, or most of the way.", "Its end relaxed to the start's bonds, or most of the way."], "what_one_route's_ends_relaxed_to_in_r²SCAN": {"start": [{"atom": "H232", "bonds_angstrom": {"Si110": 1.494}}, {"atom": "Si110", "bonds_angstrom": {"H232": 1.494, "Si120": 2.343, "Si111": 2.351, "Si99": 2.366}, "bond_angles_degrees": [107.5, 108.5, 109.4, 110.3, 110.4, 110.6]}, {"atom": "Si99", "bonds_angstrom": {"Si86": 2.34, "Si97": 2.343, "Si100": 2.351, "Si110": 2.366}, "bond_angles_degrees": [105.6, 108.4, 108.7, 110.6, 111.1, 112.5]}], "end": [{"atom": "H232", "bonds_angstrom": {"Si110": 1.495}}, {"atom": "Si110", "bonds_angstrom": {"H232": 1.495, "Si120": 2.343, "Si111": 2.351, "Si99": 2.366}, "bond_angles_degrees": [107.4, 108.4, 109.5, 110.3, 110.5, 110.6]}, {"atom": "Si99", "bonds_angstrom": {"Si86": 2.339, "Si97": 2.342, "Si100": 2.351, "Si110": 2.366}, "bond_angles_degrees": [105.6, 108.3, 108.7, 110.6, 111.0, 112.5]}]}, "run_times": ["r²SCAN relaxation (231 atoms): 51 s on 16 vCPUs (AMD EPYC).", "r²SCAN single point with a search for lower states in the DFT code (231 atoms): 155 s on 16 vCPUs (AMD EPYC).", "sketches of the reaction's routes from a model of springs: 5 s on 2 vCPUs (AMD EPYC).", "searches for saddles and their ends with a learned potential, and not DFT (231 atoms): 6 s on one shared H100.", "r²SCAN single point, 5 runs (231 atoms): 36 to 76 s each on 16 vCPUs (AMD EPYC, Intel Xeon, Intel Xeon 6975P-C).", "r²SCAN relaxation of a reaction's end in the DFT code, 10 runs (231 atoms): 84 to 435 s each on 16 vCPUs (AMD EPYC, AMD EPYC 9755, Intel Xeon, Intel Xeon 6975P-C, Intel Xeon Platinum 8488C).", "search of the reaction's routes with the learned potential PET-MAD (231 atoms): 641 s on 16 vCPUs (AMD EPYC)."]}